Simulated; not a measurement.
{"property": "how strain changes a point defect's energies", "host": "silicon", "formula": "Si", "defect": "Cd on a site of Si", "symbol": "Cd_Si", "method": "Plane-wave PAW DFT in our DFT code, in a supercell of 256 sites with one k-point away from Γ, Gaussian smearing of 0.01 eV and no symmetry, at 0 K and without vibrations, dispersion or spin–orbit coupling. Each charge starts from its own lowest site, structure and spin, which a search of many sites, rebonded shapes and random moves had found in r²SCAN and HSE06, without strain. Other low shapes or spins were tried again here, and any that came lower was taken. HSE06 relaxed the atoms to 0.005 eV/Å without strain, and to 0.01 at each strain of the series. DD-r²SCAN and r²SCAN each moved the atoms again, without strain. Each method has its own lattice and elastic constants, and its cutoff's middle is 390 eV in HSE06, 450 eV in DD-r²SCAN and 450 eV in r²SCAN. DD-r²SCAN is a dielectric-dependent global hybrid on r²SCAN, whose 8.5% of exact exchange is the inverse of r²SCAN's optical permittivity. G₀W₀ gives only the slope of the host's gap, on r²SCAN's orbitals and lattice and among 6×6×6 k-points, and warned that its gap or screening isn't converged. Each relaxed cell was searched for lower electronic states, with an open shell's net spin held. A strained one starts from the unstrained structure and magnetic order, so another form may come lower under strain. Dipoles come from the stress less the perfect supercell's, averaged over the defect's own symmetry. Charged formation energies have Kumagai and Oba's correction, with r²SCAN's static permittivity and its slope in the strain. Their dipoles take the band edge's own slope, in place of the program's estimated offset.", "known_error": "Against measurements, and as a share of their mean size, HSE06 missed the volumes of 12 dopants in Si, Ge, GaAs and diamond by 20% on average, the pressure shifts of 16 levels in Si, Ge, GaAs and InP by 19%, and the traceless dipoles of 6 defects in Si and diamond by 26%, with every clear sign right. Most of those levels' shifts are largely the band's own. No other host was checked, and so no oxide or nitride.", "definitions": "Strain and stress are positive in tension. The conventional cell's a lies along x and its b in the plane of x and y, and tensors are listed as xx, yy, zz, yz, xz and xy. The elastic dipole is minus the formation energy's slope in the strain, with the atoms' chemical potentials fixed. The relaxation volume is that energy's slope in the pressure, where 1 Å³ is 6.24 meV/GPa. It's the crystal's change of volume at a fixed number of sites. An atom's listed neighbours are only its nearest, and may leave out bonds that are over about a tenth longer. A charged defect's values depend on where its electrons go, and have the Fermi level tied to the valence band's top unless they name the conduction band. Where a strain splits either edge, dipoles and slopes take its mean, while the series takes the highest valence state and the lowest conduction one. Under biaxial strain the crystal is a film on the named plane with a free face, and under uniaxial stress a bar along the named direction with free sides, both by linear elasticity. Planes or directions that are alike in HSE06 are listed apart where another method tells them apart. They may be alike only by chance. Otherwise that method's state has less symmetry, or a slight distortion was averaged away in HSE06, and then which of them is singled out is arbitrary. Slopes are for the printed orientation under each equivalent plane or direction. The series takes at each sign the one that lowers the energy most, as if the defect could turn. Each charge is oriented and turned by itself, so the difference of two charges' printed slopes needn't be a level's.", "notes": ["At the charge +1: Another spin lay close in the search, so the spin is uncertain.", "At the charge 0: Another spin lay close in the search, so the spin is uncertain.", "In r²SCAN the dipole of the charge 0 has other axes than in HSE06, so that state has turned or taken another distortion.", "At a biaxial strain of +1% in HSE06, the charge 0 may have changed its form, as its energy is 16 meV lower than the stresses account for."], "host_crystal": {"space_group": "Fd-3m", "a_b_c_Å": {"HSE06": [5.439, 5.439, 5.439], "DD-r²SCAN": [5.438, 5.438, 5.438], "r²SCAN": [5.444, 5.444, 5.444]}, "volume_per_atom_Å3": {"HSE06": 20.11, "DD-r²SCAN": 20.1, "r²SCAN": 20.17}, "bulk_modulus_GPa": {"HSE06": 98, "DD-r²SCAN": 99, "r²SCAN": 97}, "elastic_constants_in_HSE06_GPa": {"C11": 169, "C12": 63, "C44": 81}, "band_gap_eV": {"HSE06": 1.14, "DD-r²SCAN": 1.13, "r²SCAN": 0.77}, "gap_under_pressure_meV_per_GPa": {"HSE06": -17.8, "DD-r²SCAN": -17.0, "r²SCAN": -17.7, "G₀W₀": -15.4}, "dipole_to_add_per_unit_charge_for_the_conduction_band_in_HSE06_eV": [-1.7, -1.7, -1.7, 0.0, 0.0, 0.0]}, "states": [{"charge": 1, "net_spin_μB": 3, "structure_in_HSE06": {"point_group_within_0.04_Å": "-43m", "in_words": "One Cd has 4 Si at 2.59 Å, and lies on a site of Si, which in the perfect crystal has 4 neighbours at a mean 2.35 Å. The largest moments, in μB, are 0.43 on Cd, 0.27 on Si, 0.27 on Si and 0.27 on Si.", "nearest_atoms_Å": ["Cd 0.00 0.00 0.00", "Si 1.49 1.49 1.49", "Si 1.49 -1.49 -1.49", "Si -1.49 1.49 -1.49", "Si -1.49 -1.49 1.49"]}, "Bader_charges_and_volumes_in_HSE06": "Cd +0.10 e and 24.2 Å³", "elastic_dipole_eV": {"HSE06": [7.1, 7.1, 7.1, 0.0, 0.0, 0.0], "DD-r²SCAN": [6.8, 6.8, 6.8, 0.0, 0.0, 0.0], "r²SCAN": [6.5, 6.5, 6.5, 0.0, 0.0, 0.0]}, "relaxation_volume_Å3": {"HSE06": 11.6, "DD-r²SCAN": 11.0, "r²SCAN": 10.8}, "relaxation_volume_with_the_Fermi_level_at_the_conduction_band_Å3": {"HSE06": 8.7, "DD-r²SCAN": 8.3, "r²SCAN": 8.0}, "slopes_of_the_formation_energy": {"meV_per_%_of_biaxial_strain": {"(0 0 1), (0 1 0), (1 0 0)": {"HSE06": -89, "DD-r²SCAN": -86, "r²SCAN": -83}}, "meV_per_%_of_strain_under_uniaxial_stress": {"[1 1 0], [1 -1 0], [1 0 -1], [0 1 1], [1 0 1], [0 1 -1]": {"HSE06": -42, "DD-r²SCAN": -40, "r²SCAN": -39}}}}, {"charge": 0, "net_spin_μB": 2, "structure_in_HSE06": {"point_group_within_0.04_Å": "3m", "in_words": "One Cd has 4 Si at 2.47 to 2.58 Å, and lies on a site of Si, which in the perfect crystal has 4 neighbours at a mean 2.35 Å. The largest moments, in μB, are 0.29 on Cd, 0.25 on Si, 0.24 on Si and 0.24 on Si.", "nearest_atoms_Å": ["Cd 0.00 0.00 0.00", "Si 1.43 1.42 -1.42", "Si -1.54 1.38 1.54", "Si -1.54 -1.54 -1.38", "Si 1.39 -1.54 1.54"]}, "Bader_charges_and_volumes_in_HSE06": "Cd +0.05 e and 23.8 Å³", "elastic_dipole_eV": {"HSE06": [6.5, 6.5, 6.5, -2.6, -2.6, 2.6], "DD-r²SCAN": [6.3, 6.3, 6.3, -2.7, -2.7, 2.7], "r²SCAN": [7.0, 4.2, 7.0, 0.0, -3.8, 0.0]}, "relaxation_volume_Å3": {"HSE06": 10.6, "DD-r²SCAN": 10.2, "r²SCAN": 10.1}, "slopes_of_the_formation_energy": {"meV_per_%_of_biaxial_strain": {"(0 0 1), (1 0 0)": {"HSE06": -82, "DD-r²SCAN": -80, "r²SCAN": -61}, "(0 1 0)": {"HSE06": -82, "DD-r²SCAN": -80, "r²SCAN": -110}}, "meV_per_%_of_strain_under_uniaxial_stress": {"[1 1 0], [0 1 -1]": {"HSE06": -66, "DD-r²SCAN": -66, "r²SCAN": -29}, "[1 -1 0], [0 1 1]": {"HSE06": -10, "DD-r²SCAN": -9, "r²SCAN": -29}, "[1 0 -1]": {"HSE06": -66, "DD-r²SCAN": -66, "r²SCAN": -92}, "[1 0 1]": {"HSE06": -10, "DD-r²SCAN": -9, "r²SCAN": -11}}}}, {"charge": -1, "net_spin_μB": 1, "structure_in_HSE06": {"point_group_within_0.04_Å": "3m", "in_words": "One Cd has 4 Si at 2.48 to 2.62 Å, and lies on a site of Si, which in the perfect crystal has 4 neighbours at a mean 2.35 Å. The largest moments, in μB, are 0.30 on Si and 0.14 on Cd.", "nearest_atoms_Å": ["Cd 0.00 0.00 0.00", "Si 1.54 1.38 1.38", "Si -1.38 1.38 -1.54", "Si -1.38 -1.54 1.38", "Si 1.51 -1.51 -1.51"]}, "Bader_charges_and_volumes_in_HSE06": "Cd +0.02 e and 23.3 Å³", "elastic_dipole_eV": {"HSE06": [6.2, 6.2, 6.2, -2.5, 2.5, 2.5], "DD-r²SCAN": [6.0, 6.0, 6.0, -2.6, 2.6, 2.6], "r²SCAN": [5.8, 5.8, 5.8, -2.5, 2.5, 2.5]}, "relaxation_volume_Å3": {"HSE06": 10.1, "DD-r²SCAN": 9.8, "r²SCAN": 9.6}, "relaxation_volume_with_the_Fermi_level_at_the_conduction_band_Å3": {"HSE06": 13.0, "DD-r²SCAN": 12.5, "r²SCAN": 12.4}, "slopes_of_the_formation_energy": {"meV_per_%_of_biaxial_strain": {"(0 0 1), (0 1 0), (1 0 0)": {"HSE06": -78, "DD-r²SCAN": -76, "r²SCAN": -74}}, "meV_per_%_of_strain_under_uniaxial_stress": {"[1 1 0], [1 0 1], [0 1 -1]": {"HSE06": -63, "DD-r²SCAN": -63, "r²SCAN": -61}, "[1 -1 0], [1 0 -1], [0 1 1]": {"HSE06": -10, "DD-r²SCAN": -8, "r²SCAN": -8}}}}, {"charge": -2, "net_spin_μB": 0, "structure_in_HSE06": {"point_group_within_0.04_Å": "-43m", "in_words": "One Cd has 4 Si at 2.48 Å, and lies on a site of Si, which in the perfect crystal has 4 neighbours at a mean 2.35 Å.", "nearest_atoms_Å": ["Cd 0.00 0.00 0.00", "Si 1.43 1.43 1.43", "Si 1.43 -1.43 -1.43", "Si -1.43 1.43 -1.43", "Si -1.43 -1.43 1.43"]}, "Bader_charges_and_volumes_in_HSE06": "Cd +0.00 e and 22.8 Å³", "elastic_dipole_eV": {"HSE06": [6.0, 6.0, 6.0, 0.0, 0.0, 0.0], "DD-r²SCAN": [5.8, 5.8, 5.8, 0.0, 0.0, 0.0], "r²SCAN": [5.7, 5.7, 5.7, 0.0, 0.0, 0.0]}, "relaxation_volume_Å3": {"HSE06": 9.8, "DD-r²SCAN": 9.5, "r²SCAN": 9.4}, "relaxation_volume_with_the_Fermi_level_at_the_conduction_band_Å3": {"HSE06": 15.5, "DD-r²SCAN": 14.9, "r²SCAN": 15.0}, "slopes_of_the_formation_energy": {"meV_per_%_of_biaxial_strain": {"(0 0 1), (0 1 0), (1 0 0)": {"HSE06": -76, "DD-r²SCAN": -74, "r²SCAN": -72}}, "meV_per_%_of_strain_under_uniaxial_stress": {"[1 1 0], [1 -1 0], [1 0 -1], [0 1 1], [1 0 1], [0 1 -1]": {"HSE06": -35, "DD-r²SCAN": -35, "r²SCAN": -34}}}}], "levels": [{"transition": "(+1/0)", "above_the_valence_band_eV": {"HSE06": 0.2, "DD-r²SCAN": 0.2, "r²SCAN": 0.05}, "growth_of_its_distance_from_the_valence_band_meV_per_GPa": {"HSE06": -6, "DD-r²SCAN": -5, "r²SCAN": -4}, "growth_of_its_distance_from_the_conduction_band_meV_per_GPa": {"HSE06": -12, "DD-r²SCAN": -12, "r²SCAN": -13}}, {"transition": "(0/-1)", "above_the_valence_band_eV": {"HSE06": 0.49, "DD-r²SCAN": 0.48, "r²SCAN": 0.32}, "growth_of_its_distance_from_the_valence_band_meV_per_GPa": {"HSE06": -3, "DD-r²SCAN": -3, "r²SCAN": -3}, "growth_of_its_distance_from_the_conduction_band_meV_per_GPa": {"HSE06": -15, "DD-r²SCAN": -14, "r²SCAN": -15}}, {"transition": "(-1/-2)", "above_the_valence_band_eV": {"HSE06": 0.82, "DD-r²SCAN": 0.81, "r²SCAN": 0.63}, "growth_of_its_distance_from_the_valence_band_meV_per_GPa": {"HSE06": -2, "DD-r²SCAN": -2, "r²SCAN": -2}, "growth_of_its_distance_from_the_conduction_band_meV_per_GPa": {"HSE06": -16, "DD-r²SCAN": -15, "r²SCAN": -16}}], "agreement_of_the_methods": "Each of the defect's volumes and slopes has 3 methods. Of the 24 that aren't close to zero, they agree on every sign, and their range is a median 7% of the largest size. They agree on the order of the charges' volumes. With r²SCAN in VASP at 600 eV, on the same lattice, elastic constants and k-points, the relaxation volume of the charge 0 is 10.3 Å³ against 10.1, which differs by 1% of the host's volume per atom. Its dipole's components change by up to 0.1 eV and its principal values by 0.1, of at most 10.8.", "series_in_HSE06": {"hydrostatic_pressure": {"volume_change_%": [-1.5, 0.0, 1.5], "pressure_GPa": [1.52, 0.0, -1.42], "band_gap_eV": [1.109, 1.136, 1.162], "charge_+1": {"change_in_formation_energy_meV": [106, 0, -106], "the_same_at_the_conduction_band_meV": [79, 0, -80], "mean_distance_from_Cd_to_its_4_nearest_Si_Å": [2.573, 2.588, 2.604]}, "charge_0": {"change_in_formation_energy_meV": [98, 0, -98], "mean_distance_from_Cd_to_its_4_nearest_Si_Å": [2.534, 2.549, 2.563]}, "charge_-1": {"change_in_formation_energy_meV": [93, 0, -93], "mean_distance_from_Cd_to_its_4_nearest_Si_Å": [2.501, 2.515, 2.529]}, "charge_-2": {"change_in_formation_energy_meV": [90, 0, -91], "mean_distance_from_Cd_to_its_4_nearest_Si_Å": [2.468, 2.48, 2.492]}, "(+1/0)_above_the_valence_band_eV": [0.193, 0.202, 0.21], "(0/-1)_above_the_valence_band_eV": [0.483, 0.488, 0.492], "(-1/-2)_above_the_valence_band_eV": [0.814, 0.817, 0.819]}, "biaxial_strain_on_(0 0 1)_unless_another_is_named": {"strain_%": [-2.0, -1.0, 0.0, 1.0, 2.0], "stress_GPa": [-3.92, -1.9, 0.0, 1.8, 3.49], "volume_change_per_unit_strain": 1.26, "band_gap_eV": [0.89, 1.015, 1.136, 0.965, 0.799], "rise_of_the_valence_top_beyond_its_mean_slope_meV": [97, 46, 0, 86, 169], "what_spin–orbit_coupling_would_add_to_that_rise_meV": [0, 0, 0, -14, -16], "charge_+1": {"change_in_formation_energy_meV": [240, 126, 0, -11, -41], "the_same_at_the_conduction_band_meV": [-6, 5, 0, -182, -378], "mean_distance_from_Cd_to_its_4_nearest_Si_Å": [2.561, 2.574, 2.588, 2.601, 2.615]}, "charge_0": {"change_in_formation_energy_meV": [8, 31, 0, -119, -246], "mean_distance_from_Cd_to_its_4_nearest_Si_Å": [2.516, 2.53, 2.549, 2.563, 2.575]}, "charge_-1": {"change_in_formation_energy_meV": [-27, 4, 0, -187, -413], "mean_distance_from_Cd_to_its_4_nearest_Si_Å": [2.488, 2.499, 2.515, 2.521, 2.527]}, "charge_-2": {"change_in_formation_energy_meV": [-54, -19, 0, -250, -502], "mean_distance_from_Cd_to_its_4_nearest_Si_Å": [2.461, 2.47, 2.48, 2.49, 2.501]}, "(+1/0)_above_the_valence_band_eV": [-0.03, 0.107, 0.202, 0.094, -0.004], "notes": ["At -2% and +2%, (+1/0) lies in the valence band, so the charge +1 isn't stable in the gap there, though the supercell holds it."], "(0/-1)_above_the_valence_band_eV": [0.453, 0.46, 0.488, 0.42, 0.322], "(-1/-2)_above_the_valence_band_eV": [0.789, 0.794, 0.817, 0.754, 0.728]}, "uniaxial_stress_along_[1 1 0]_unless_another_is_named": {"strain_%": [-1.0, 0.0, 1.0], "stress_GPa": [-1.76, 0.0, 1.7], "volume_change_per_unit_strain": 0.59, "band_gap_eV": [1.027, 1.136, 1.048], "rise_of_the_valence_top_beyond_its_mean_slope_meV": [74, 0, 40], "what_spin–orbit_coupling_would_add_to_that_rise_meV": [-13, 0, -5], "charge_+1": {"change_in_formation_energy_meV": [111, 0, -6], "the_same_at_the_conduction_band_meV": [2, 0, -94], "mean_distance_from_Cd_to_its_4_nearest_Si_Å": [2.582, 2.588, 2.594]}, "charge_0": {"direction": ["[1 -1 0]", null, "[1 1 0]"], "change_in_formation_energy_meV": [5, 0, -94], "mean_distance_from_Cd_to_its_4_nearest_Si_Å": [2.543, 2.549, 2.555]}, "charge_-1": {"direction": ["[1 -1 0]", null, "[1 1 0]"], "change_in_formation_energy_meV": [-88, 0, -104], "mean_distance_from_Cd_to_its_4_nearest_Si_Å": [2.505, 2.515, 2.52]}, "charge_-2": {"change_in_formation_energy_meV": [-114, 0, -116], "mean_distance_from_Cd_to_its_4_nearest_Si_Å": [2.475, 2.48, 2.485]}, "(+1/0)_above_the_valence_band_eV": [0.095, 0.202, 0.114], "(0/-1)_above_the_valence_band_eV": [0.395, 0.488, 0.478], "(-1/-2)_above_the_valence_band_eV": [0.791, 0.817, 0.804]}}, "run_times": ["r²SCAN relaxation and search for lower states of the perfect supercell, in our DFT code (256 atoms): 158 s on 16 vCPUs (AMD EPYC).", "r²SCAN relaxation, in our DFT code, 4 runs (256 atoms): 217 to 1,047 s each on 8 vCPUs (Intel Xeon).", "HSE06 relaxation and search for lower states of the perfect supercell, in our DFT code (256 atoms): 30 s on one H200.", "HSE06 relaxation, in our DFT code, 4 runs (256 atoms): 12 to 18 s each on one H200.", "HSE06 relaxation and search for lower states, in our DFT code, 5 runs (256 atoms): 34 to 52 s each on one H200.", "HSE06 relaxations and searches for lower states under strain of the perfect supercell, in our DFT code, 2 runs (256 atoms): 59 to 105 s each on one H100.", "HSE06 relaxations and searches for lower states under strain of the perfect supercell, in our DFT code, 2 runs (256 atoms): 61 to 65 s each on one H200.", "HSE06 relaxations and searches for lower states under strain, in our DFT code, 4 runs (256 atoms): 212 to 302 s each on one H200.", "DD-r²SCAN relaxation and search for lower states of the perfect supercell, in our DFT code (256 atoms): 47 s on one H200.", "DD-r²SCAN relaxation and search for lower states, in our DFT code, 4 runs (256 atoms): 47 to 74 s each on one H200.", "r²SCAN relaxation and search for lower states, in our DFT code, 4 runs (256 atoms): 125 to 903 s each on 16 vCPUs (AMD EPYC, Intel Xeon)."]}